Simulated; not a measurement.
{"formula": "Sr3PbSe4", "space_group": "Pmmm", "property": "band gap", "method": {"name": "HSE06, without phonons or spin–orbit coupling, but for the values that name the coupling", "program": "dft", "known_error": "In our tests on 56 compounds of Tl, Pb or Bi, HSE06 without spin–orbit coupling missed the measured gap by 0.5 eV on average, and was usually too wide."}, "notes": ["The change that spin–orbit coupling makes to the gap is from HSE06 made self-consistent with it.", "In our tests on 16 gaps under 4 eV, HSE06 with the coupling was 0.2 eV narrower than measured on average, and it can be 1 eV narrower in an ionic crystal.", "Coordinates of k are in the reciprocal axes of the conventional cell."], "structure": {"cell": {"a": 4.399, "b": 6.213, "c": 8.809}, "sites": [["Sr", "1a", 0, 0, 0], ["Sr", "2t", 0.5, 0.5, 0.2516], ["Pb", "1c", 0, 0, 0.5], ["Se", "1e", 0, 0.5, 0], ["Se", "1g", 0, 0.5, 0.5], ["Se", "2s", 0.5, 0, 0.2503]], "relaxed_in": "r²SCAN+rVV10", "starting_structure": "a guess, made by putting other elements into another crystal's structure, and relaxing or resizing it with learned potentials"}, "values": {"band_gap_eV": 2.5, "gap_type": "indirect", "valence_top_at": "zone-boundary point k = (0, 0.5, 0.5)", "conduction_bottom_at": "zone-boundary point k = (0.5, 0.5, 0)", "least_direct_gap_eV": 2.62, "least_direct_gap_at": "zone-boundary point k = (0.5, 0.5, 0)", "band_gap_with_spin_orbit_eV": 1.98, "gap_type_with_spin_orbit": "direct, or nearly so", "least_direct_gap_with_spin_orbit_eV": 1.98}, "ground_state": {"method": "r²SCAN+rVV10", "program": "dft", "energy_above_hull_meV_per_atom": 6, "band_gap_eV": 2.25, "band_gap_with_spin_orbit_eV": 1.74, "magnetic_order": "none"}, "run_times": {"this_property": ["HSE06 single point with band energies, 2 runs (8 atoms): 11 s (16 k-points, bands at 1 k-point) and 25 s (54 k-points, bands at 7 k-points) on 16 vCPUs (Intel Xeon).", "HSE06+SOC single point with band energies (8 atoms, 16 k-points, bands at 1 k-point): 29 s on 16 vCPUs (AMD EPYC).", "Together these used 17 vCPU-minutes."]}}